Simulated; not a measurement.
{"material": "P-6m2 ZrTe(10-11) on I4₁/amd TiO₂(101)", "family": "metals on semiconductors and insulators", "design": {"substrate": "TiO2 I4_1/amd", "film": "ZrTe", "fit": 1}, "method": "One abrupt interface between two stoichiometric slabs in vacuum, at 0 K, with the film strained to the substrate. Indices are on the axes of each space group's standard setting. Each crystal was relaxed beforehand in r²SCAN+rVV10 in VASP. The learned potential PET-MAD ranked its faces and endings, and with D3 chose the arrangement, and but for magnetic metals and some other magnets set the film's thinning and inner displacements and each slab's far face, which DFT holds as they are. r²SCAN+rVV10 in our DFT code (PAW, 480 eV, dipole correction) relaxed up to 6 Å on each side of the interface, and the same atoms of each slab alone, for up to three pairs of endings. The values are those of the pair with the highest work of separation less the cost of its two cuts, which is the potential's less what the bare slabs gain in DFT. Band edges are those of the unstrained bulk crystals in HSE06, plus any spin–orbit shift from r²SCAN in VASP, lined up by the atoms' potentials in each slab's middle, and followed to the interface along any field there.", "check_against_measurements": {"summary": "The barriers were compared with published measurements on 249 pairs, whatever face was measured and with a pair's two barriers related by its measured gap, and were 0.45 eV off for electrons and 0.53 for holes (root mean square), with the largest misses on wide gaps. Their differences between two substrates under one metal beat predicting none, though for electrons only narrowly without the gaps of over 5 eV, but those between two metals on one substrate didn't: they were 0.44 eV off against 0.38, though 70% of those measured at 0.2 eV or more had the right sign. The works were compared with those of 62 pairs, mostly from liquid drops on ceramics or glass and then raised by 28% (the median by which the solid metals' calculated surface energies exceed their liquids' measured surface tensions), and were 0.76 J/m² too high on average, most of all on nitrides, SiC and diamond, and their differences were worse than predicting none (1.04 against 0.54 J/m²). The dipole is unchecked. Where two metals' barriers were calculated to differ by 0.65 eV or more, the measured difference was typically a third of that, so a ranking of metals is the calculation's, and may not hold in real contacts. The 25 electron barriers that were calculated at 0.6 eV or less, with 1.5 eV or more for holes, were 0.5 eV too low on average. About a fifth of the library was added after this comparison: most of its magnets, ordered alloys and semimetals, every crystal of over 24 atoms, and those with Pr, Nd or a noble gas. Eleven electron barriers with those metals, seven of them Cr's, were then 0.77 eV off, or 0.43 without Cr on BN, which was 2.2 eV too low. Three more were stopped unfinished.", "properties": {"electron barrier": {"bar": "missed, with an error in a change of substrate of 0.63 eV, against a bar of 0.40 and 1.31 for predicting no change", "least_change_taken_as_resolved": "0.65 eV"}, "hole barrier": {"bar": "missed, with an error in a change of substrate of 0.80 eV, against a bar of 0.40 and 1.71 for predicting no change", "least_change_taken_as_resolved": "0.8 eV"}}, "failed": {"a barrier's change between two metals on one substrate": "an error of 0.44 eV, against a bar of 0.40 and 0.38 for predicting no change", "work of separation": "an error in a change of 1.04 J/m², against a bar of 0.45 and 0.54 for predicting no change"}}, "known_limit": "Against measurements of liquid metals on crystals with a gap, this method's works of separation did worse than predicting no change. They are those of ideal, clean faces, and can be many times the measured ones, above all on diamond, SiC and nitrides. Our DFT code often warns that a k-mesh, which is shifted off Γ, lacks the crystal's symmetry. For 107 bulk crystals with that warning, the HSE06 gaps were within 0.1 eV of VASP's. Its effect on the slabs is untested.", "warnings": ["Nothing tests how far the two crystals would react in time, or whether this interface could be grown. Other faces, endings or oxygen contents can give very different values."], "caution": "Some of these results are doubtful; see the notes after them.", "substrate": {"formula": "TiO2", "space_group": "I4_1/amd", "lattice_lengths_A": [3.785, 3.785, 9.516], "face": "(101)", "cells_in_the_ending": 1, "outer_planes_before_relaxing": "O, TiO at 0.8 Å, TiO at 1.5 Å, O at 2.3 Å", "on_the_relaxed_bare_face": "each element's outermost atom lies at a depth of 0.0 Å for O and 0.8 Å for Ti", "hse06_gap_eV": 3.59, "r2scan_rvv10_gap_without_spin_orbit_coupling_eV": 2.48, "spin_orbit_coupling_included": false, "bare_ionisation_energy_eV": 8.53, "bare_electron_affinity_eV": 4.94}, "film": {"formula": "ZrTe", "space_group": "P-6m2", "lattice_lengths_A": [3.785, 3.785, 3.873], "face": "(10-11)", "cells_in_the_ending": 1, "outer_planes_before_relaxing": "Zr, Te at 0.4 Å, Zr at 2.5 Å, Te at 2.9 Å", "on_the_relaxed_bare_face": "each element's outermost atom lies at a depth of 0.0 Å for Te and 0.2 Å for Zr", "note": "The lattice lengths are the unstrained crystal's, and the bare levels the strained film's.", "bare_work_function_eV": 3.24}, "fit": "1 cell of ZrTe(10-11) on 1 of TiO₂(101), with [1-210] along [010], in 19.4 Å² and 46 atoms; the film is strained by +0.9% and +0.0% in the plane and +0.0% along its normal", "values": {"electron_barrier_eV": 0.02, "hole_barrier_eV": 3.57, "work_of_separation_J_per_m2": 2.39, "shortest_distance_across_A": 2.2, "interface_dipole_eV": -1.72}, "standard_errors": {"electron_barrier_eV": 0.2, "hole_barrier_eV": 0.2, "interface_dipole_eV": 0.2}, "definitions": {"electron_barrier_eV": "The substrate's conduction edge less the Fermi level.", "hole_barrier_eV": "The Fermi level less the substrate's valence edge.", "work_of_separation_J_per_m2": "The energy to part the interface into two relaxed slabs, with the film still strained.", "shortest_distance_across_A": "The shortest distance between an atom of the substrate and one of the film.", "interface_dipole_eV": "How far joining raises the film's levels against the substrate's, from where a common vacuum level puts them.", "standard_errors": "Rough allowances for tied endings, a field in a slab, charge in r²SCAN's bands or a semimetal's gap on the k-mesh. They aren't statistical, and leave out the method's own error."}, "search": ["the learned potential PET-MAD, with D3's dispersion, relaxed 32 placings, and has a work of separation of 2.41 J/m² for this one", "TiO₂ ends, before relaxing and in one cell of its face, in O, TiO at 0.8 Å, TiO at 1.5 Å, O at 2.3 Å", "ZrTe ends, before relaxing and in one cell of its face, in Zr, Te at 0.4 Å, Zr at 2.5 Å, Te at 2.9 Å"], "other_endings": [], "bonding": "shortest distance across 2.20 Å (Zr–O, the film's atom first); contacts within 1.17 times their covalent radii and 0.7 Å of both atoms' shortest: Zr–O 15.5 per nm² at 2.20–2.27 Å, Te–Ti 5.2 per nm² at 3.16 Å", "structure": {"cell_A": [[3.785, 0.0, 0.0], [-1.893, 5.121, 0.0], [0.0, 0.0, 46.08]], "symbols": "O Ti O O Ti O O Ti O O Ti O O Ti O O Ti O O Ti O O Ti O O Ti O O Ti O O Ti O O Ti O Te Zr Te Zr Te Zr Te Zr Te Zr", "substrate_atoms": 36, "positions_from_the_learned_potential_A": [[-0.0, 0.95, 7.13], [-0.0, 2.56, 7.98], [1.89, 3.06, 7.76], [-0.0, 4.52, 8.53], [1.88, 4.89, 8.55], [-0.0, 1.63, 9.49], [1.89, 4.5, 10.59], [0.0, 1.14, 11.39], [1.89, 1.54, 11.51], [-0.0, 3.02, 12.07], [1.89, 3.39, 12.22], [-0.0, 0.11, 12.95], [1.89, 3.05, 14.12], [1.89, 4.9, 14.85], [1.89, 0.14, 15.0], [-0.0, 1.62, 15.59], [1.89, 1.99, 15.73], [1.89, 3.83, 16.47], [1.89, 1.65, 17.64], [1.89, 3.5, 18.37], [0.0, 3.86, 18.52], [-0.0, 0.22, 19.1], [1.89, 0.59, 19.25], [1.89, 2.43, 19.98], [1.89, 0.25, 21.15], [1.89, 2.1, 21.89], [0.0, 2.42, 22.05], [1.89, 3.94, 22.58], [0.01, 4.3, 22.69], [1.89, 0.98, 23.57], [-0.0, 3.76, 24.58], [1.89, 0.53, 25.41], [0.0, 0.59, 25.73], [1.9, 2.39, 26.42], [0.0, 2.58, 25.93], [0.0, 4.23, 27.2], [1.9, 5.06, 38.95], [1.9, 2.02, 38.22], [0.01, 2.99, 36.29], [0.01, 0.09, 35.98], [1.9, 0.83, 33.82], [0.01, 3.04, 33.4], [1.9, 3.82, 31.24], [1.9, 0.91, 30.97], [0.0, 1.49, 28.91], [1.9, 3.81, 28.16]], "relaxed_positions_A": [[-0.0, 0.95, 7.13], [-0.0, 2.56, 7.98], [1.89, 3.06, 7.76], [-0.0, 4.52, 8.53], [1.88, 4.89, 8.55], [-0.0, 1.63, 9.49], [1.89, 4.5, 10.59], [0.0, 1.14, 11.39], [1.89, 1.54, 11.51], [0.0, 3.02, 12.07], [1.89, 3.39, 12.22], [0.0, 0.11, 12.95], [1.89, 3.05, 14.12], [1.89, 4.9, 14.85], [1.89, 0.14, 15.0], [0.0, 1.62, 15.59], [1.89, 1.99, 15.73], [1.89, 3.83, 16.47], [1.89, 1.65, 17.64], [1.89, 3.5, 18.37], [0.0, 3.86, 18.52], [0.0, 0.22, 19.1], [1.89, 0.59, 19.25], [1.89, 2.43, 19.98], [1.89, 0.25, 21.15], [1.89, 2.1, 21.89], [-0.0, 2.43, 22.06], [1.89, 3.93, 22.61], [-0.0, 4.29, 22.68], [1.89, 0.99, 23.59], [-0.0, 3.79, 24.61], [1.89, 0.53, 25.4], [-0.0, 0.62, 25.75], [1.89, 2.38, 26.39], [-0.0, 2.61, 25.97], [-0.0, 4.24, 27.18], [1.89, 5.02, 38.97], [1.89, 1.98, 38.24], [0.0, 2.96, 36.31], [-0.0, 0.06, 36.0], [1.89, 0.8, 33.84], [-0.0, 3.0, 33.42], [1.89, 3.75, 31.27], [1.89, 0.84, 30.99], [-0.0, 1.46, 28.92], [1.89, 3.77, 28.19]], "largest_force_eV_per_A": 0.055}, "notes_on_the_results": {"warnings": ["The Fermi level has reached r²SCAN's own conduction band, whose carriers hold it back, so the barriers are less sure. The edges are read just behind the relaxed atoms."]}, "run_times": ["structure search with the learned potential PET-MAD and D3 (46 atoms): 128 s on 16 vCPUs (AMD EPYC).", "r²SCAN+rVV10 potentials and edges of a bulk crystal in our DFT code (6 atoms): 7 s on 16 vCPUs (Intel Xeon).", "HSE06 band edges of a bulk crystal in our DFT code (6 atoms): 8 s on 16 vCPUs (AMD EPYC).", "r²SCAN+rVV10 relaxation of a slab in our DFT code, 3 runs (10 to 46 atoms): 30 to 119 s each on 16 vCPUs (AMD EPYC, Intel Xeon).", "r²SCAN+rVV10 single point of a slab in our DFT code, 3 runs (10 to 46 atoms): 26 to 99 s each on 16 vCPUs (Intel Xeon)."]}